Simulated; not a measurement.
{"formula": "Zr3Rh4Cu", "space_group": "Pmmm", "property": "plasma frequency and Fermi velocity", "method": {"name": "r²SCAN", "program": "The DFT code and BoltzTraP2 26.3.1", "known_error": "In our tests on 28 metals, its plasma frequencies missed the measured ones by 13% in the median and were mostly too high, most of all in the magnets Fe and FeSn, at 1.7 and 2.6 times the measured."}, "notes": ["BoltzTraP2 interpolated the bands from 276 irreducible k-points. The sums over the Fermi surface are at 300 K, without spin–orbit coupling. The plasma frequency is Drude's, unscreened. All electrons are taken to have one mean free path λ, which isn't calculated. Correlations that make electrons heavier are left out."], "structure": {"cell": {"a": 3.553, "b": 4.226, "c": 8.683}, "sites": [["Zr", "1a", 0, 0, 0], ["Zr", "2r", 0, 0.5, 0.2773], ["Rh", "1f", 0.5, 0.5, 0], ["Rh", "1h", 0.5, 0.5, 0.5], ["Rh", "2s", 0.5, 0, 0.2558], ["Cu", "1c", 0, 0, 0.5]], "relaxed_in": "r²SCAN", "starting_structure": "a guess, made by putting other elements into another crystal's structure, and relaxing or resizing it with learned potentials"}, "values": {"plasma_frequency_eV": 4.1, "rms_fermi_velocity_1e5_m_per_s": 5.58, "resistivity_times_mean_free_path_1e-16_ohm_m2": 17.1, "lowest_plasma_frequency_eV": 3.46, "highest_plasma_frequency_eV": 5.0, "resistivity_times_mean_free_path_along_best_axis_1e-16_ohm_m2": 11.1, "resistivity_times_mean_free_path_along_worst_axis_1e-16_ohm_m2": 23.5}, "ground_state": {"method": "r²SCAN", "program": "dft", "energy_above_hull_meV_per_atom": 18, "magnetic_order": "none"}, "notes_on_the_results": {"notes": ["The plasma frequency is 5.00 eV along a, 3.66 along b and 3.46 along c, with a root mean square of 4.10. On their own k-mesh, these sums have 0.34 states per eV and atom at the Fermi level.", "The resistivity times λ is 11.1 × 10⁻¹⁶ Ω m² along a, 23.2 along b and 23.5 along c, with a harmonic mean of 17.1."]}, "run_times": {"this_property": ["r²SCAN single point with band energies (8 atoms, 336 k-points, bands at 112 k-points): 20 s on 4 vCPUs (AMD EPYC).", "r²SCAN single point with band energies, 2 runs (8 atoms, 336 k-points): 10 s (bands at 276 k-points) and 11 s (bands at 320 k-points) on 16 vCPUs (AMD EPYC).", "BoltzTraP2, band interpolation and Boltzmann transport, 2 runs (8 atoms, 8 bands): 7 s (112 irreducible k-points) and 8 s (276 irreducible k-points) on 4 vCPUs (AMD EPYC).", "Together these used 7.9 vCPU-minutes."]}}